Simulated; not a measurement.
{"property": "nucleation of a metal on a surface: a small cluster, flat against heaped", "metal": "Ta", "atoms": 3, "substrate": "monolayer MoSe₂", "series": ["Ta clusters on monolayer MoSe₂, by the number of atoms", "Clusters of 3 atoms on monolayer MoSe₂, by the metal", "Clusters of 3 Ta atoms, by the substrate"], "slab": "It's one free-standing layer. Its cell has 48 atoms.", "method": "Plane-wave PAW DFT, with a dipole correction, a 2×2 k-mesh and 0.03 eV of Gaussian smearing, from which the energies are extrapolated to none. r²SCAN+rVV10 (cutoff 450 eV) chose the structures. PBEsol (420 eV) and rev-vdW-DF2 (420 eV) relaxed those again wherever they give a value, with no wider search. Each of these has its own lattice constant. In the DFT code each final energy had a search for lower electronic states with collinear spins, which doesn't try every magnetic order. There is no spin–orbit, zero-point or thermal term, and no vibrations were calculated. The free atom is in each method's lowest state, which needn't be the real atom's.", "search": "The learned potentials PET-MAD-S v1.6.0 and PET-OMat-S v1.0.0 (with D3) and a third one relaxed 370 random, grown and altered starts, and any that split or came within 4.3 Å of its periodic image was dropped. r²SCAN+rVV10 at 450 eV on a 1×1 k-mesh shifted off Γ began to relax 17 of their low structures, and went on with 3, of which 3 had the full settings. A potential also chose some of the relaxations' steps, but every structure here ends on DFT's own forces (at most 0.06 eV/Å, or 0.08 in the other relaxed methods).", "definitions": "A cluster is heaped if an atom sits on top of others, or stands over 1.2 Å above one and clearly further from the slab, so an upright one counts. Any other is called flat, and can be tilted, puckered or even three-dimensional. Either may be a saddle. One under which a bond of the slab has parted counts apart, as reacted. Reactions, alloying and defects weren't searched for. But for their difference, the energies are of the lower of flat and heaped, and a positive binding is a gain.", "known_errors": "This method missed our own marks against measurements. In r²SCAN+rVV10, dimers' binding on metals had a median error of 47% (0.09 eV; always guessing the measured median gives 34%), too strong in 6 of 14, with the right sign in 10 of 11 changes over 0.1 eV. Lone atoms' binding, nearly all on metals, had a median error of 26% (0.53 eV; always guessing the measured median gives 15%), too strong in 21 of 26, with the right sign in 48 of 62 changes over 0.1 eV. Whether the flat cluster of six is the lower gave the observed wetting in 50 of 59 pairs, and wrongly said 'wets' in 9 and 'does not wet' in 0, while guessing that metals alone are wetted gets 50. No nitride, silica or passivated face was among these. A search of twice the effort from another seed, on 25 random pairs of this sort, ended over 0.1 eV lower for 8 of 129 structures and as much higher for 1 (by at most 1.2 eV, or 11% of that one's binding against free atoms). It found 6 forms that the first hadn't, and missed 3. With a denser mesh (and a metal one layer thicker) or a wider sheet, the binding per atom of 12 clusters of four against free atoms moved by at most 0.09 eV (2%). Heaped less flat moved by at most 0.11 eV (10% of its mean size), but for one case whose new search missed the lowest heap, by 2.0 eV.", "doubts": ["Some of these results are doubtful; see the notes after them."], "energies_eV": {"heaped less flat, for the whole cluster (positive if flat is lower)": {"r²SCAN+rVV10": 1.08, "PBEsol": 1.26, "rev-vdW-DF2": 1.0}, "binding per atom, against lone adatoms": {"r²SCAN+rVV10": 2.07}, "binding of the last atom, against a lone adatom": {"r²SCAN+rVV10": 4.23}, "energy per atom over the bulk metal": {"r²SCAN+rVV10": 3.73, "PBEsol": 3.59, "rev-vdW-DF2": 3.54}, "binding per atom, against free atoms": {"r²SCAN+rVV10": 4.58, "PBEsol": 5.34, "rev-vdW-DF2": 4.72}}, "agreement_on_the_sign": {"heaped less flat, for the whole cluster (positive if flat is lower)": "all 3 methods agree", "binding per atom, against lone adatoms": "all 3 methods agree"}, "reacted_over_the_lowest_intact_in_r²SCAN+rVV10_eV": -5.35, "structures_in_r²SCAN+rVV10": {"surface_cell_ang": [[13.22, 0.0], [6.61, 11.44]], "flat": {"shape": "planar", "raised_atoms": 0, "distances_between_neighbours_ang": [2.58, 2.58, 2.61], "each_atom's_nearest_in_the_slab_ang": ["Se 2.46, Se 2.48", "Se 2.46, Se 2.47", "Se 2.47, Se 2.47"], "heights_over_the_clean_slab's_highest_atom_but_H_ang": [1.7, 1.7, 1.72], "largest_move_of_a_slab_atom_but_H_ang": 0.29, "bader_charge_e": 2.01, "atoms'_Hirshfeld_moments_muB": [-0.6, 0.8, 0.1], "moment_of_the_cell_muB": 1.0, "highest_filled_and_lowest_empty_level_on_the_mesh_from_the_vacuum_eV": [-4.14, -4.02], "binding_within_the_cluster_lifted_off_and_frozen_eV": 8.9, "binding_of_that_frozen_cluster_to_the_slab_eV": 4.84, "distance_to_its_periodic_image_ang": 10.6, "atoms_from_its_middle_ang": ["Ta -0.01 -1.50 -0.01", "Ta 1.29 0.76 -0.01", "Ta -1.28 0.74 0.01"], "nearest_slab_atoms_ang": ["Se -1.87 -1.07 -1.56", "Se -0.01 2.16 -1.56", "Se 1.86 -1.07 -1.57", "Se 0.00 -3.81 -1.67", "Se 3.30 1.91 -1.66", "Se -3.31 1.92 -1.67", "Mo 1.57 0.91 -3.30", "Mo 0.00 -1.81 -3.31", "Mo -1.58 0.92 -3.29"]}, "heaped": {"shape": "planar", "raised_atoms": 1, "distances_between_neighbours_ang": [2.53, 2.55, 2.63], "each_atom's_nearest_in_the_slab_ang": ["Se 2.44, Se 2.51, Se 2.75", "Se 4.06", "Se 2.43, Se 2.54"], "heights_over_the_clean_slab's_highest_atom_but_H_ang": [1.64, 3.81, 1.69], "largest_move_of_a_slab_atom_but_H_ang": 0.34, "bader_charge_e": 1.48, "atoms'_Hirshfeld_moments_muB": [-0.6, 1.0, 0.6], "moment_of_the_cell_muB": 1.0, "highest_filled_and_lowest_empty_level_on_the_mesh_from_the_vacuum_eV": [-3.92, -3.43], "binding_within_the_cluster_lifted_off_and_frozen_eV": 8.99, "binding_of_that_frozen_cluster_to_the_slab_eV": 3.67, "distance_to_its_periodic_image_ang": 10.6, "atoms_from_its_middle_ang": ["Ta -0.76 1.07 -0.74", "Ta 0.20 0.13 1.43", "Ta 0.56 -1.21 -0.69"], "nearest_slab_atoms_ang": ["Se -1.27 -0.78 -2.24", "Se 0.76 2.31 -2.31", "Se 2.39 -0.56 -2.32", "Se -2.67 2.25 -2.33", "Se 0.64 -3.47 -2.33", "Mo -0.97 1.32 -3.99", "Mo 0.67 -1.56 -4.01"]}, "reacted": {"shape": "a line", "distances_between_neighbours_ang": [2.6, 2.6], "each_atom's_nearest_in_the_slab_ang": ["Se 2.42, Se 2.54, Se 2.62, Mo 2.66, Mo 2.71", "Se 2.53, Mo 2.59, Se 2.62, Se 2.63", "Se 2.42, Se 2.54, Se 2.62, Mo 2.65, Mo 2.71"], "heights_over_the_clean_slab's_highest_atom_but_H_ang": [0.19, 0.56, 0.19], "slab_bonds_parted": {"Mo–Se": 6}, "largest_move_of_a_slab_atom_but_H_ang": 2.44, "bader_charge_e": 3.22, "atoms'_Hirshfeld_moments_muB": [0.0, 0.0, 0.0], "moment_of_the_cell_muB": 1.0, "highest_filled_and_lowest_empty_level_on_the_mesh_from_the_vacuum_eV": [-4.69, -4.6], "distance_to_its_periodic_image_ang": 8.1, "atoms_from_its_middle_ang": ["Ta -1.24 2.25 -0.12", "Ta -0.08 -0.04 0.25", "Ta 1.32 -2.21 -0.12"], "nearest_slab_atoms_ang": ["Se -0.47 1.76 2.12", "Se 1.33 -1.25 2.10", "Se -2.21 -1.29 -0.32", "Se -2.15 4.60 -0.46", "Se 2.90 -4.17 -0.46", "Mo 1.05 0.60 -2.00", "Se -0.43 -4.15 -0.27", "Se -3.80 1.70 -0.27", "Mo 2.92 -2.28 -2.24", "Mo -0.51 3.68 -2.24", "Mo -0.58 -2.29 -2.06", "Mo -2.27 0.64 -2.05", "Se 1.11 4.44 -0.44", "Se 4.40 -1.26 -0.44", "Se 2.71 1.57 -0.37"]}}, "lone_adatom": {"binding_against_the_free_atom_eV": {"r²SCAN+rVV10": 2.5}, "in_r²SCAN+rVV10": {"each_atom's_nearest_in_the_slab_ang": ["Se 2.49, Se 2.49, Se 2.49"], "heights_over_the_clean_slab's_highest_atom_but_H_ang": [1.56], "largest_move_of_a_slab_atom_but_H_ang": 0.14, "bader_charge_e": 0.85, "atoms'_Hirshfeld_moments_muB": [2.7], "moment_of_the_cell_muB": 5.0, "highest_filled_and_lowest_empty_level_on_the_mesh_from_the_vacuum_eV": [-4.44, -3.81]}}, "free_atom's_unpaired_electrons": {"r²SCAN+rVV10": 3.0, "PBEsol": 3.0, "rev-vdW-DF2": 3.0, "HSE06+D3(BJ)": 3.0}, "bulk_metal_cohesive_energy_eV": {"r²SCAN+rVV10": 8.31, "PBEsol": 8.93, "rev-vdW-DF2": 8.26}, "clean_slab_in_r²SCAN+rVV10": {"band_edges_from_the_vacuum_on_a_3x3_mesh_through_Gamma_eV": [-5.58, -4.01]}, "other_runs": "Those of the lone adatom, the clean slab and the other references are in this pair's record of two atoms, and each smaller cluster's in its own.", "notes_on_the_results": {"doubts": ["With 1, 2 and 3 Ta a reacted structure lies lower in r²SCAN+rVV10, so the intact ones that the energies use are only metastable.", "The program questioned the state or energy of the heaped cluster of 2 in r²SCAN+rVV10 (unconfirmed_state)."]}, "run_times": ["relaxations with a learned potential, and not DFT, 4 runs (51 atoms): 1 to 12 s each on one shared H100.", "search for a cluster's structures on the learned potential PET-MAD-S v1.6.0 (51 atoms): 207 s on 8 vCPUs (AMD EPYC).", "search for a cluster's structures on the learned potential PET-OMat-S v1.0.0 (51 atoms): 277 s on 8 vCPUs (AMD EPYC).", "r²SCAN+rVV10 points of a first look at a cluster, in the DFT code, 8 runs (51 atoms): 225 to 1,016 s each on 8 vCPUs (AMD EPYC, AMD EPYC 9755, Intel Xeon).", "r²SCAN+rVV10 points of a first look at a cluster (first steps chosen on PET-OMat-S v1.0.0, corrected to them), in the DFT code, 6 runs (51 atoms): 187 to 477 s each on 8 vCPUs (AMD EPYC, AMD EPYC 9755, Intel Xeon).", "r²SCAN+rVV10 points of a first look at a cluster (first steps chosen on PET-MAD-S v1.6.0, corrected to them), in the DFT code, 3 runs (51 atoms): 410 to 917 s each on 8 vCPUs (AMD EPYC, AMD EPYC 9755).", "r²SCAN+rVV10 points that relax a cluster (first steps chosen on PET-MAD-S v1.6.0, corrected to them), in the DFT code, 2 runs (51 atoms): 126 to 341 s each on 8 vCPUs (AMD EPYC).", "r²SCAN+rVV10 points that relax a cluster, in the DFT code (51 atoms): 229 s on 8 vCPUs (AMD EPYC).", "r²SCAN+rVV10 points that relax a cluster, with the search for lower states (first steps chosen on PET-MAD-S v1.6.0, corrected to them), in the DFT code, 2 runs (51 atoms): 801 to 1,018 s each on 16 vCPUs (AMD EPYC, Intel Xeon).", "r²SCAN+rVV10 points that relax a cluster, with the search for lower states, in the DFT code (51 atoms): 528 s on 16 vCPUs (AMD EPYC).", "PBEsol points that relax a cluster, with the search for lower states (first steps chosen on PET-MAD-S v1.6.0, corrected to them), in the DFT code, 2 runs (51 atoms): 279 to 432 s each on 16 vCPUs (AMD EPYC, Intel Xeon).", "rev-vdW-DF2 points that relax a cluster, with the search for lower states (first steps chosen on PET-MAD-S v1.6.0, corrected to them), in the DFT code, 2 runs (51 atoms): 547 to 1,129 s each on 16 vCPUs (AMD EPYC, Intel Xeon).", "r²SCAN+rVV10 single points of a cluster lifted off its slab, with the search for lower states, in the DFT code, 2 runs (3 atoms): 322 to 360 s each on 8 vCPUs (AMD EPYC, Intel Xeon)."]}